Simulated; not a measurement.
{"formula": "Ra3Ta2O8", "space_group": "R-3m", "property": "band gap", "method": {"name": "HSE06, without phonons or spin–orbit coupling, but for the values that name the coupling", "program": "dft"}, "notes": ["The change that spin–orbit coupling makes to the gap is from HSE06 made self-consistent with it.", "Coordinates of k are in the reciprocal axes of the conventional cell.", "The remaining notes are on the crystal's structure and ground state.", "Nearly all the compounds of Ra from which the hull is built are copies of like elements' compounds, so a missing competing phase is likelier than usual."], "structure": {"cell": {"a": 6.17, "c": 21.941}, "sites": [["Ra", "3a", 0, 0, 0], ["Ra", "6c", 0, 0, 0.2007], ["Ta", "6c", 0, 0, 0.4062], ["O", "6c", 0, 0, 0.3223], ["O", "18h", 0.1637, 0.8363, 0.5656]], "relaxed_in": "r²SCAN", "starting_structure": "a guess, made by putting other elements into another crystal's structure, with its cell estimated from like compounds, by learned potentials and a fit to DFT's volumes"}, "values": {"band_gap_eV": 5.71, "gap_type": "indirect", "valence_top_at": "zone-boundary point k = (0, 0, 1.5)", "conduction_bottom_at": "Γ", "least_direct_gap_eV": 5.82, "least_direct_gap_at": "Γ", "band_gap_with_spin_orbit_eV": 5.69, "least_direct_gap_with_spin_orbit_eV": 5.78}, "ground_state": {"method": "r²SCAN", "program": "dft", "energy_above_hull_meV_per_atom": 22, "band_gap_eV": 4.89, "band_gap_with_spin_orbit_eV": 4.87, "magnetic_order": "none"}, "notes_on_the_results": {"on_the_method": {"known_error": "In our tests on 35 oxides of early transition metals to which it gave over 4 eV, HSE06's gap was always wider than the measured one, mostly an edge of absorption, by 1.0 eV on average."}}, "run_times": {"this_property": ["HSE06 single point with band energies, 2 runs (13 atoms): 20 s (16 k-points, bands at 2 k-points) and 28 s (25 k-points, bands at 4 k-points) on 16 vCPUs (Intel Xeon).", "HSE06+SOC single point with band energies (13 atoms, 16 k-points, bands at 2 k-points): 8.8 min on 32 vCPUs (Intel Xeon).", "Together these used 4.9 vCPU-hours."]}}